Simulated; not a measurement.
{"series": "Selective deposition: Mo(cht)(CO)₃ [tricarbonyl(cycloheptatriene)molybdenum] on a layer of each inhibitor on bare TiN(100)", "what_changes": "the inhibitor", "about": "These values are gathered from the members' own records, and the series may have further members that aren't given here. A pair of members is compared in the methods that have both. The methods disagree on it if two put it in opposite orders, each by more than any stated margin, and it's otherwise too close to tell if one is within that margin. Signs are counted likewise. A percentage is null where the mean size is within the margin. Agreement between methods doesn't show that they're right.", "quantities": [{"quantity": "the whole precursor's adsorption energy on the full layer, in eV", "methods_and_checks": ["Plane-wave PAW DFT on slabs in the DFT code. Learned potentials proposed the structures, r²SCAN+rVV10 converged them, and any other method is a single point on those. Energies have no zero-point terms. Each member has the fastest of its searched reactions, by transition-state theory at 250 °C and 10 Pa, so the sort can change along the series. A product can fall back until its by-product leaves, or until a further step uses it up, which is assumed to take a second. An H atom that splits off an arriving molecule on a metal is assumed not to return. The layer is one packing in a small periodic cell, on an ideal slab, and a missing molecule repeats in every cell. A real layer has a range of gaps, and boundaries and dirt, and can spread aside to make room. A co-reactant can also change it, as by hydrolysing a silane's remaining ligands. So these numbers don't say whether a real film grows. No barrier in a layer has been checked against a measurement. Forty cases on layers were searched again, from another seed and with twice the effort. In r²SCAN+rVV10, 76 bound states moved by 0.06 eV on average (5% of the binding), and three were lower by 0.2 to 0.9 eV. 126 reactions' tops moved by 0.15 eV (13% of their mean distance from the gas's level): 12 were lower by 0.2 to 1.3 eV, and 14 higher by 0.2 to 1.0. So the fastest rate at 250 °C moved over a hundredfold on 17 of 75 faces. Both searches share their potentials and their rules for sites, and can miss the same path. These are calculated steps on ideal slabs, and no forecast of whether or where a film grows, even where the methods agree. A rule that we built on such steps called 22 of 50 published cases of selective deposition rightly (44%), where always saying “no selectivity” gets 25."], "members": [{"member": "AcOH [acetic acid]", "r²SCAN+rVV10": -0.64, "rev-vdW-DF2": -0.49, "optB88-vdW": -0.75}, {"member": "Si(nPr)(OMe)₃ [trimethoxy(propyl)silane]", "r²SCAN+rVV10": -1.08, "rev-vdW-DF2": -0.61, "optB88-vdW": -1.0}, {"member": "aniline", "r²SCAN+rVV10": -0.52, "rev-vdW-DF2": -0.44, "optB88-vdW": -0.64}, {"member": "hexyne [3-hexyne]", "r²SCAN+rVV10": -0.68, "rev-vdW-DF2": -0.46, "optB88-vdW": -0.79}, {"member": "pyridine", "r²SCAN+rVV10": -0.61, "rev-vdW-DF2": -0.49, "optB88-vdW": -0.73}]}, {"quantity": "the energy of the fastest reaction's top on the full layer, from the reactants, in eV"}, {"quantity": "the whole precursor's adsorption energy on the layer with one molecule missing, in eV", "methods_and_checks": ["Plane-wave PAW DFT on slabs in the DFT code. Learned potentials proposed the structures, r²SCAN+rVV10 converged them, and any other method is a single point on those. Energies have no zero-point terms. Each member has the fastest of its searched reactions, by transition-state theory at 250 °C and 10 Pa, so the sort can change along the series. A product can fall back until its by-product leaves, or until a further step uses it up, which is assumed to take a second. An H atom that splits off an arriving molecule on a metal is assumed not to return. The layer is one packing in a small periodic cell, on an ideal slab, and a missing molecule repeats in every cell. A real layer has a range of gaps, and boundaries and dirt, and can spread aside to make room. A co-reactant can also change it, as by hydrolysing a silane's remaining ligands. So these numbers don't say whether a real film grows. No barrier in a layer has been checked against a measurement. Forty cases on layers were searched again, from another seed and with twice the effort. In r²SCAN+rVV10, 76 bound states moved by 0.06 eV on average (5% of the binding), and three were lower by 0.2 to 0.9 eV. 126 reactions' tops moved by 0.15 eV (13% of their mean distance from the gas's level): 12 were lower by 0.2 to 1.3 eV, and 14 higher by 0.2 to 1.0. So the fastest rate at 250 °C moved over a hundredfold on 17 of 75 faces. Both searches share their potentials and their rules for sites, and can miss the same path. These are calculated steps on ideal slabs, and no forecast of whether or where a film grows, even where the methods agree. A rule that we built on such steps called 22 of 50 published cases of selective deposition rightly (44%), where always saying “no selectivity” gets 25."], "members": [{"member": "AcOH [acetic acid]", "r²SCAN+rVV10": -1.16, "rev-vdW-DF2": -0.86, "optB88-vdW": -1.25}, {"member": "Si(nPr)(OMe)₃ [trimethoxy(propyl)silane]", "r²SCAN+rVV10": -2.01, "rev-vdW-DF2": -1.4, "optB88-vdW": -1.81}, {"member": "aniline", "r²SCAN+rVV10": -0.84, "rev-vdW-DF2": -0.71, "optB88-vdW": -1.02}, {"member": "hexyne [3-hexyne]", "r²SCAN+rVV10": -1.32, "rev-vdW-DF2": -0.91, "optB88-vdW": -1.29}, {"member": "pyridine", "r²SCAN+rVV10": -0.62, "rev-vdW-DF2": -0.51, "optB88-vdW": -0.75}]}, {"quantity": "the energy of the fastest reaction's top on the layer with one molecule missing, from the reactants, in eV"}]}